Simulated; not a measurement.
{"formula": "Pb4P6N12S", "space_group": "I-43m", "property": "Bader charges", "method": {"name": "r²SCAN, with Bader's analysis of the density", "program": "our DFT code", "known_error": "In our tests on over 100 crystals, our DFT code's and VASP's mean charges of an element differed by 0.01 e in the median, and by about 0.3 e at most, in perchlorates, where our DFT code's match a calculation with all the electrons."}, "notes": ["A Bader charge is not an oxidation state: in a salt it's usually smaller, and in an alloy it also counts how the atoms share the space.", "Our own script averages the atoms' charges, and gives any maximum of the density on a bond between two like atoms of a non-metal or metalloid to those atoms.", "The values leave out spin–orbit coupling.", "The remaining notes are on the crystal's structure and ground state.", "The gap in r²SCAN is typically 20 to 30% too narrow, by our tests.", "With spin–orbit coupling a gap in r²SCAN is usually too narrow, so it needn't be nearer the real one than the gap without."], "structure": {"cell": {"a": 8.868}, "sites": [["Pb", "8c", 0.1818, 0.1818, 0.1818], ["P", "12d", 0.25, 0.5, 0], ["N", "24g", 0.1505, 0.1505, 0.466], ["S", "2a", 0, 0, 0]], "relaxed_in": "r²SCAN", "starting_structure": "a guess, made by putting other elements into another crystal's structure, and relaxing or resizing it with learned potentials"}, "values": {"mean_charges_e": {"Pb": 1.28, "P": 3.67, "N": -2.17, "S": -1.08}, "mean_basin_volumes_Å3": {"Pb": 24.1, "P": 3.5, "N": 16.3, "S": 36.0}}, "ground_state": {"method": "r²SCAN", "program": "our DFT code", "energy_above_hull_meV_per_atom": 0, "magnetic_order": "none"}, "run_times": {"this_property": ["Our DFT code, r²SCAN single point with Bader charges (23 atoms, 5×5×5 k-mesh): 86 s on 4 vCPUs (Intel Xeon)."]}}